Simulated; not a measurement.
{"formula": "Ca3NiIn3Sn2", "space_group": "P-62m", "property": "orbital make-up of the electronic states", "method": {"name": "r²SCAN, with Löwdin's projections of the states", "program": "our DFT code", "known_error": "In our tests on 61 crystals, our DFT code and VASP agreed within 0.05 eV on a centre and 1 point on a share nine times in ten, but another choice of orbitals often changes a share by 10 to 60% of itself, and typically moves a centre by 0.1 eV, or by 0.3 for an early metal's d and 0.7 for a metal's p."}, "notes": ["Our DFT code projects the states on free atoms' orbitals, made orthogonal by Löwdin's method, and our own script averages over energy, so counts and shares are approximate.", "A shell's centre is the mean energy of the middle 80% of its filled states, over all its element's atoms, and its marks are the means around their 10% and 90% points. Its count includes its share of the bonds, so a formally empty shell has one too.", "Energies are from the Fermi level, and states are counted down to −12 eV, or −17 for In 5s, In 5p, Sn 5s and Sn 5p. A shell may have gaps between its marks, so its centre is a mean and needn't be a level. Weight in a distant band can pull a mark far out, and the centre too.", "Densities of states are of both spins, and are converged to about 5%, except beside narrow peaks and in dips. Those at the Fermi level are averaged over about 0.1 eV, so beside a steep edge they take in its tail.", "The rest of the states lies in shells that aren't named, such as most elements' outer s, or in no orbital, as between the atoms. Most metals' empty p shells aren't projected on, so their neighbours' counts and shares take in part of that weight.", "The empty d shell of Ca is projected on for the shares, and not for the counts.", "The d shell of Ca is wide enough to take in part of the neighbours' states, so its weight at the Fermi level can be too high.", "These states are calculated without spin–orbit coupling, which would split In 5p and Sn 5p."], "values": {"filled_shells": {"Ni 3d": {"electrons_per_atom": 9.0, "centre_eV": -1.32, "lower_mark_eV": -2.0, "upper_mark_eV": -0.8}, "In 5s": {"electrons_per_atom": 1.2, "centre_eV": -5.55, "lower_mark_eV": -8.4, "upper_mark_eV": -1.7}, "In 5p": {"electrons_per_atom": 2.5, "centre_eV": -2.69, "lower_mark_eV": -7.1, "upper_mark_eV": -0.4}, "Sn 5s": {"electrons_per_atom": 1.5, "centre_eV": -7.22, "lower_mark_eV": -8.7, "upper_mark_eV": -3.2}, "Sn 5p": {"electrons_per_atom": 3.5, "centre_eV": -1.93, "lower_mark_eV": -5.0, "upper_mark_eV": -0.4}}, "states_at_the_fermi_level_per_eV_per_atom": 0.27, "mean_states_per_eV_per_atom_in_ranges_from_the_fermi_level": {"−1.5 to 0 eV": 1.0, "−0.3 to 0 eV": 0.48, "0 to 0.3 eV": 0.24, "0 to 1.5 eV": 0.32}, "shares_at_the_fermi_level_percent": {"Sn 5p": 28, "In 5p": 28, "Ca 3d": 24, "Ni 3d": 7, "In 5s": 6, "Sn 5s": 1, "the rest": 6}, "states_at_the_fermi_level_per_eV_per_atom_of_its_element": {"Ca 3d": 0.2, "Ni 3d": 0.17, "In 5s": 0.048, "In 5p": 0.23, "Sn 5s": 0.006, "Sn 5p": 0.35}}, "structure": {"cell": {"a": 7.597, "c": 4.453}, "sites": [["Ca", "3f", 0.4001, 0, 0], ["Ni", "1a", 0, 0, 0], ["In", "3g", 0.7693, 0, 0.5], ["Sn", "2d", "1/3", "2/3", 0.5]], "relaxed_in": "r²SCAN", "starting_structure": "a guess, made by putting other elements into a known structure and scaling its cell"}, "ground_state": {"method": "r²SCAN", "program": "our DFT code", "energy_above_hull_meV_per_atom": 43, "magnetic_order": "none"}, "notes_on_the_results": {"notes": ["Within 1.5 eV of the Fermi level the density of states, per eV and atom and averaged over about 0.1 eV, is highest (1.75) at −1.15 eV. It stays above half of that from −1.68 to −0.93 eV, which reaches beyond those 1.5 eV. Within 1.5 eV of the Fermi level it is lowest (0.22) at +0.50 eV."]}, "run_times": {"this_property": ["Our DFT code, r²SCAN single point with density of states, 2 runs (9 atoms, 288 k-points, 1,500-point k-mesh for the density of states): 26 to 29 s each on 16 vCPUs (AMD EPYC).", "Of these, the runs added for the analysis of the shells (methods run: r²SCAN) used 7.7 vCPU-minutes.", "Of these, the runs added for the analysis of the Fermi level (methods run: r²SCAN) used 6.9 vCPU-minutes.", "A calculation may also rest on runs that weren't added for it."]}}